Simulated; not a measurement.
{"material": "Im-3m W(110) on Cmc2₁ Ge₂ON₂(110)", "family": "metals on semiconductors and insulators", "design": {"substrate": "Ge2ON2", "film": "W", "fit": 1}, "method": "One abrupt interface between two stoichiometric slabs in vacuum, at 0 K, with the film strained to the substrate. Indices are on the axes of each space group's standard setting. Each crystal was relaxed beforehand in r²SCAN+rVV10 in VASP. The learned potential PET-MAD ranked its faces and endings, and with D3 chose the arrangement, and but for magnetic metals and some other magnets set the film's thinning and inner displacements and each slab's far face, which DFT holds as they are. r²SCAN+rVV10 in our DFT code (PAW, 480 eV, dipole correction) relaxed up to 6 Å on each side of the interface, and the same atoms of each slab alone, for up to three pairs of endings. The values are those of the pair with the highest work of separation less the cost of its two cuts, which is the potential's less what the bare slabs gain in DFT. Band edges are those of the unstrained bulk crystals in HSE06, plus any spin–orbit shift from r²SCAN in VASP, lined up by the atoms' potentials in each slab's middle, and followed to the interface along any field there.", "check_against_measurements": {"summary": "The barriers were compared with published measurements on 249 pairs, whatever face was measured and with a pair's two barriers related by its measured gap, and were 0.45 eV off for electrons and 0.53 for holes (root mean square), with the largest misses on wide gaps. Their differences between two substrates under one metal beat predicting none, though for electrons only narrowly without the gaps of over 5 eV, but those between two metals on one substrate didn't: they were 0.44 eV off against 0.38, though 70% of those measured at 0.2 eV or more had the right sign. The works were compared with those of 62 pairs, mostly from liquid drops on ceramics or glass and then raised by 28% (the median by which the solid metals' calculated surface energies exceed their liquids' measured surface tensions), and were 0.76 J/m² too high on average, most of all on nitrides, SiC and diamond, and their differences were worse than predicting none (1.04 against 0.54 J/m²). The dipole is unchecked. Where two metals' barriers were calculated to differ by 0.65 eV or more, the measured difference was typically a third of that, so a ranking of metals is the calculation's, and may not hold in real contacts. The 25 electron barriers that were calculated at 0.6 eV or less, with 1.5 eV or more for holes, were 0.5 eV too low on average. About a fifth of the library was added after this comparison: most of its magnets, ordered alloys and semimetals, every crystal of over 24 atoms, and those with Pr, Nd or a noble gas. Eleven electron barriers with those metals, seven of them Cr's, were then 0.77 eV off, or 0.43 without Cr on BN, which was 2.2 eV too low. Three more were stopped unfinished.", "properties": {"electron barrier": {"bar": "missed, with an error in a change of substrate of 0.63 eV, against a bar of 0.40 and 1.31 for predicting no change", "least_change_taken_as_resolved": "0.65 eV"}, "hole barrier": {"bar": "missed, with an error in a change of substrate of 0.80 eV, against a bar of 0.40 and 1.71 for predicting no change", "least_change_taken_as_resolved": "0.8 eV"}}, "failed": {"a barrier's change between two metals on one substrate": "an error of 0.44 eV, against a bar of 0.40 and 0.38 for predicting no change", "work of separation": "an error in a change of 1.04 J/m², against a bar of 0.45 and 0.54 for predicting no change"}}, "warnings": ["Nothing tests how far the two crystals would react in time, or whether this interface could be grown. Other faces, endings or oxygen contents can give very different values."], "caution": "Some of these results are doubtful; see the notes after them.", "substrate": {"formula": "Ge2ON2", "space_group": "Cmc2_1", "lattice_lengths_A": [9.301, 5.747, 5.109], "face": "(110)", "cells_in_the_ending": 1, "outer_planes_before_relaxing": "GeN, O at 0.4 Å, GeN at 1.4 Å, GeN at 1.9 Å", "on_the_relaxed_bare_face": "each element's outermost atom lies at a depth of 0.0 Å for N, 0.4 Å for Ge and 0.4 Å for O", "hse06_gap_eV": 4.46, "r2scan_rvv10_gap_without_spin_orbit_coupling_eV": 3.38, "spin_orbit_coupling_included": true, "bare_ionisation_energy_eV": 7.93, "bare_electron_affinity_eV": 3.47}, "film": {"formula": "W", "space_group": "Im-3m", "lattice_lengths_A": [3.159, 3.159, 3.159], "face": "(110)", "cells_in_the_ending": 1, "outer_planes_before_relaxing": "W, W at 2.2 Å", "note": "The lattice lengths are the unstrained crystal's, and the bare levels the strained film's.", "bare_work_function_eV": 5.09}, "fit": "8 cells of W(110) on 2 of Ge₂ON₂(110), with [1-1-1] along [1-10], in 55.9 Å² and 128 atoms; the film is strained by +4.0% and −4.9% in the plane and +0.7% along its normal", "values": {"electron_barrier_eV": 1.44, "hole_barrier_eV": 3.02, "work_of_separation_J_per_m2": 2.89, "shortest_distance_across_A": 1.97, "interface_dipole_eV": 0.18}, "standard_errors": {}, "definitions": {"electron_barrier_eV": "The substrate's conduction edge less the Fermi level.", "hole_barrier_eV": "The Fermi level less the substrate's valence edge.", "work_of_separation_J_per_m2": "The energy to part the interface into two relaxed slabs, with the film still strained.", "shortest_distance_across_A": "The shortest distance between an atom of the substrate and one of the film.", "interface_dipole_eV": "How far joining raises the film's levels against the substrate's, from where a common vacuum level puts them."}, "search": ["the learned potential PET-MAD, with D3's dispersion, relaxed 32 placings, and has a work of separation of 2.70 J/m² for this one", "Ge₂ON₂ ends, before relaxing and in one cell of its face, in GeN, O at 0.4 Å, GeN at 1.4 Å, GeN at 1.9 Å"], "other_endings": [], "bonding": "shortest distance across 1.97 Å (W–N, the film's atom first); contacts within 1.17 times their covalent radii and 0.7 Å of both atoms' shortest: W–N 5.4 per nm² at 1.97–2.32 Å, W–O 3.6 per nm² at 2.34–2.41 Å, W–Ge 5.4 per nm² at 2.45–2.75 Å", "structure": {"cell_A": [[0.0, 5.467, 0.0], [-10.218, 0.0, 0.0], [0.0, 0.0, 44.8]], "symbols": "N Ge O N Ge Ge N O Ge N N Ge O N Ge Ge N O Ge N N Ge O N Ge Ge N O Ge N N Ge O N Ge Ge N O Ge N N Ge O N Ge Ge N O Ge N N Ge O N Ge Ge N O Ge N N Ge O N Ge Ge N O Ge N N Ge O N Ge Ge N O Ge N W W W W W W W W W W W W W W W W W W W W W W W W W W W W W W W W W W W W W W W W W W W W W W W W", "substrate_atoms": 80, "positions_from_the_learned_potential_A": [[-4.37, 2.43, 6.87], [-2.75, 2.77, 7.29], [-2.03, 4.34, 7.3], [-1.76, 1.56, 8.14], [-5.06, 1.74, 8.37], [-2.54, 5.45, 8.62], [-4.33, 0.11, 8.87], [-4.73, 2.78, 9.79], [-5.09, 4.46, 10.12], [-1.78, 4.81, 10.14], [-4.33, 4.81, 11.75], [-2.54, 5.13, 11.78], [-2.09, 1.32, 12.19], [-1.78, 4.02, 13.02], [-5.09, 4.19, 13.3], [-2.54, 2.42, 13.48], [-4.33, 2.59, 13.76], [-4.65, 5.3, 14.6], [-5.09, 1.48, 15.0], [-1.78, 1.81, 15.03], [-4.33, 1.79, 16.64], [-2.54, 2.11, 16.67], [-2.09, 3.77, 17.07], [-1.78, 1.0, 17.91], [-5.09, 1.17, 18.19], [-2.54, 4.87, 18.37], [-4.33, 5.04, 18.65], [-4.65, 2.27, 19.49], [-5.09, 3.93, 19.89], [-1.78, 4.24, 19.93], [-4.33, 4.25, 21.55], [-2.53, 4.54, 21.57], [-1.99, 0.68, 22.05], [-1.79, 3.44, 22.85], [-5.1, 3.44, 22.99], [-2.52, 1.8, 23.29], [-4.35, 1.8, 23.28], [-4.76, 4.39, 24.48], [-5.03, 0.78, 24.67], [-1.79, 1.37, 24.94], [-9.48, 2.43, 6.87], [-7.86, 2.77, 7.29], [-7.14, 4.34, 7.3], [-6.87, 1.56, 8.14], [-10.17, 1.74, 8.37], [-7.64, 5.45, 8.62], [-9.44, 0.11, 8.87], [-9.84, 2.78, 9.79], [-10.2, 4.46, 10.12], [-6.89, 4.81, 10.14], [-9.44, 4.81, 11.75], [-7.65, 5.13, 11.78], [-7.2, 1.32, 12.19], [-6.89, 4.02, 13.02], [-10.2, 4.19, 13.3], [-7.65, 2.42, 13.48], [-9.44, 2.59, 13.76], [-9.76, 5.3, 14.6], [-10.2, 1.48, 15.0], [-6.89, 1.81, 15.03], [-9.44, 1.79, 16.64], [-7.65, 2.11, 16.67], [-7.2, 3.77, 17.07], [-6.89, 1.0, 17.91], [-10.2, 1.17, 18.19], [-7.65, 4.87, 18.37], [-9.44, 5.04, 18.65], [-9.76, 2.27, 19.49], [-10.2, 3.93, 19.89], [-6.89, 4.22, 19.9], [-9.46, 4.3, 21.53], [-7.65, 4.56, 21.51], [-7.26, 0.78, 21.81], [-6.9, 3.44, 22.76], [-10.21, 3.68, 23.06], [-7.69, 1.84, 23.13], [-9.48, 2.04, 23.34], [-9.73, 4.8, 24.42], [-10.15, 1.13, 24.79], [-6.88, 1.17, 24.63], [-0.58, 1.15, 37.93], [-9.53, 2.18, 35.77], [-0.59, 1.15, 33.53], [-9.54, 2.17, 31.29], [-0.6, 1.12, 29.01], [-9.48, 2.14, 26.97], [-3.14, 1.84, 37.93], [-1.86, 2.86, 35.77], [-3.14, 1.84, 33.53], [-1.86, 2.86, 31.27], [-3.09, 1.9, 29.06], [-1.92, 2.84, 26.72], [-5.69, 2.52, 37.93], [-4.42, 3.54, 35.77], [-5.7, 2.52, 33.53], [-4.42, 3.55, 31.28], [-5.67, 2.53, 29.06], [-4.41, 3.62, 26.68], [-8.25, 3.2, 37.93], [-6.97, 4.23, 35.77], [-8.25, 3.2, 33.53], [-6.98, 4.22, 31.29], [-8.22, 3.2, 29.07], [-7.02, 4.16, 26.97], [-0.58, 3.89, 37.93], [-9.53, 4.91, 35.77], [-0.59, 3.89, 33.53], [-9.54, 4.9, 31.28], [-0.6, 3.88, 29.0], [-9.58, 4.78, 26.74], [-3.14, 4.57, 37.93], [-1.86, 0.13, 35.77], [-3.14, 4.57, 33.53], [-1.87, 0.12, 31.28], [-3.15, 4.57, 29.01], [-1.91, 0.13, 26.75], [-5.69, 5.25, 37.93], [-4.42, 0.81, 35.77], [-5.7, 5.25, 33.53], [-4.42, 0.81, 31.29], [-5.73, 5.25, 29.05], [-4.41, 0.92, 27.04], [-8.25, 0.47, 37.93], [-6.97, 1.49, 35.77], [-8.25, 0.47, 33.53], [-6.98, 1.49, 31.29], [-8.27, 0.46, 29.05], [-7.0, 1.44, 26.56]], "relaxed_positions_A": [[-4.37, 2.43, 6.87], [-2.75, 2.77, 7.29], [-2.03, 4.34, 7.3], [-1.76, 1.56, 8.14], [-5.06, 1.74, 8.37], [-2.54, 5.45, 8.62], [-4.33, 0.11, 8.87], [-4.73, 2.78, 9.79], [-5.09, 4.46, 10.12], [-1.78, 4.81, 10.14], [-4.33, 4.81, 11.75], [-2.54, 5.13, 11.78], [-2.09, 1.32, 12.19], [-1.78, 4.02, 13.02], [-5.09, 4.19, 13.3], [-2.54, 2.42, 13.48], [-4.33, 2.59, 13.76], [-4.65, 5.3, 14.6], [-5.09, 1.48, 15.0], [-1.78, 1.81, 15.03], [-4.33, 1.79, 16.64], [-2.54, 2.11, 16.67], [-2.09, 3.77, 17.07], [-1.78, 1.0, 17.91], [-5.09, 1.17, 18.19], [-2.54, 4.87, 18.37], [-4.33, 5.04, 18.65], [-4.65, 2.27, 19.49], [-5.09, 3.93, 19.89], [-1.78, 4.25, 19.93], [-4.33, 4.24, 21.54], [-2.53, 4.54, 21.58], [-1.97, 0.66, 22.08], [-1.79, 3.43, 22.85], [-5.1, 3.41, 22.98], [-2.51, 1.8, 23.32], [-4.34, 1.77, 23.26], [-4.76, 4.37, 24.45], [-5.04, 0.76, 24.67], [-1.78, 1.37, 24.97], [-9.48, 2.43, 6.87], [-7.86, 2.77, 7.29], [-7.14, 4.34, 7.3], [-6.87, 1.56, 8.14], [-10.17, 1.74, 8.37], [-7.64, 5.45, 8.62], [-9.44, 0.11, 8.87], [-9.84, 2.78, 9.79], [-10.2, 4.46, 10.12], [-6.89, 4.81, 10.14], [-9.44, 4.81, 11.75], [-7.65, 5.13, 11.78], [-7.2, 1.32, 12.19], [-6.89, 4.02, 13.02], [-10.2, 4.19, 13.3], [-7.65, 2.42, 13.48], [-9.44, 2.59, 13.76], [-9.76, 5.3, 14.6], [-10.2, 1.48, 15.0], [-6.89, 1.81, 15.03], [-9.44, 1.79, 16.64], [-7.65, 2.11, 16.67], [-7.2, 3.77, 17.07], [-6.89, 1.0, 17.91], [-10.2, 1.17, 18.19], [-7.65, 4.87, 18.37], [-9.44, 5.04, 18.65], [-9.76, 2.27, 19.49], [-10.2, 3.93, 19.89], [-6.89, 4.22, 19.9], [-9.46, 4.3, 21.53], [-7.65, 4.55, 21.52], [-7.23, 0.75, 21.83], [-6.9, 3.41, 22.74], [-10.2, 3.68, 23.07], [-7.69, 1.81, 23.15], [-9.49, 2.02, 23.32], [-9.73, 4.81, 24.42], [-10.13, 1.14, 24.8], [-6.88, 1.16, 24.64], [-0.58, 1.13, 37.97], [-9.52, 2.16, 35.8], [-0.58, 1.13, 33.56], [-9.53, 2.15, 31.31], [-0.6, 1.09, 29.04], [-9.49, 2.1, 27.0], [-3.13, 1.81, 37.97], [-1.86, 2.84, 35.8], [-3.14, 1.81, 33.56], [-1.86, 2.84, 31.3], [-3.1, 1.87, 29.07], [-1.92, 2.83, 26.76], [-5.69, 2.5, 37.97], [-4.41, 3.52, 35.8], [-5.69, 2.5, 33.56], [-4.42, 3.54, 31.3], [-5.68, 2.52, 29.09], [-4.41, 3.59, 26.7], [-8.24, 3.18, 37.97], [-6.97, 4.21, 35.8], [-8.25, 3.18, 33.56], [-6.97, 4.2, 31.32], [-8.23, 3.16, 29.08], [-7.01, 4.17, 26.98], [-0.58, 3.86, 37.97], [-9.52, 4.89, 35.8], [-0.58, 3.86, 33.56], [-9.53, 4.87, 31.31], [-0.6, 3.86, 29.03], [-9.58, 4.75, 26.75], [-3.13, 4.55, 37.97], [-1.86, 0.11, 35.8], [-3.14, 4.55, 33.56], [-1.87, 0.1, 31.3], [-3.14, 4.54, 29.04], [-1.92, 0.08, 26.76], [-5.69, 5.23, 37.97], [-4.41, 0.79, 35.8], [-5.69, 5.23, 33.56], [-4.41, 0.79, 31.31], [-5.72, 5.24, 29.06], [-4.41, 0.88, 27.04], [-8.24, 0.45, 37.97], [-6.97, 1.47, 35.8], [-8.25, 0.45, 33.56], [-6.97, 1.46, 31.31], [-8.27, 0.42, 29.09], [-7.0, 1.43, 26.59]], "largest_force_eV_per_A": 0.062}, "notes_on_the_results": {"known_limit": "Against measurements of liquid metals on crystals with a gap, this method's works of separation did worse than predicting no change. They are those of ideal, clean faces, and can be many times the measured ones, above all on diamond, SiC and nitrides. "}, "run_times": ["structure search with the learned potential PET-MAD and D3 (128 atoms): 254 s on 16 vCPUs (AMD EPYC).", "r²SCAN+rVV10 potentials and edges of a bulk crystal in our DFT code (10 atoms): 5 s on 16 vCPUs (AMD EPYC).", "HSE06 band edges of a bulk crystal in our DFT code (10 atoms): 33 s on 16 vCPUs (AMD EPYC).", "r²SCAN+rVV10 relaxation of a slab in our DFT code, 3 runs (48 to 128 atoms): 64 to 395 s each on 16 vCPUs (Intel Xeon).", "r²SCAN+rVV10 single point of a slab in our DFT code, 3 runs (48 to 128 atoms): 84 to 258 s each on 16 vCPUs (Intel Xeon)."]}